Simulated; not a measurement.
{"formula": "LiZrPd", "space_group": "P4/nmm", "property": "plasma frequency and Fermi velocity", "method": {"name": "r²SCAN", "program": "The DFT code and BoltzTraP2 26.3.1", "known_error": "In our tests on 28 metals, its plasma frequencies missed the measured ones by 13% in the median and were mostly too high, most of all in the magnets Fe and FeSn, at 1.7 and 2.6 times the measured."}, "notes": ["BoltzTraP2 interpolated the bands from 462 irreducible k-points. The sums over the Fermi surface are at 300 K, without spin–orbit coupling. The plasma frequency is Drude's, unscreened. All electrons are taken to have one mean free path λ, which isn't calculated. Correlations that make electrons heavier are left out."], "values": {"plasma_frequency_eV": 3.65, "rms_fermi_velocity_1e5_m_per_s": 4.84, "resistivity_times_mean_free_path_1e-16_ohm_m2": 19.7, "lowest_plasma_frequency_eV": 3.33, "highest_plasma_frequency_eV": 3.81, "resistivity_times_mean_free_path_along_best_axis_1e-16_ohm_m2": 18.3, "resistivity_times_mean_free_path_along_worst_axis_1e-16_ohm_m2": 23.1}, "structure": {"origin_choice": 2, "cell": {"a": 3.325, "c": 9.514}, "sites": [["Li", "2c", 0.25, 0.25, 0.0727], ["Zr", "2c", 0.25, 0.25, 0.3896], ["Pd", "2c", 0.25, 0.25, 0.7687]], "relaxed_in": "r²SCAN", "starting_structure": "a guess, made by putting other elements into another crystal's structure, and relaxing or resizing it with learned potentials"}, "ground_state": {"method": "r²SCAN", "program": "dft", "energy_above_hull_meV_per_atom": 0, "magnetic_order": "none"}, "notes_on_the_results": {"notes": ["The plasma frequency is 3.81 eV in the ab plane and 3.33 along c, with a root mean square of 3.65. On their own k-mesh, these sums have 0.38 states per eV and atom at the Fermi level.", "The resistivity times λ is 18.3 × 10⁻¹⁶ Ω m² in the ab plane and 23.1 along c, with a harmonic mean of 19.7."]}, "run_times": {"this_property": ["r²SCAN single point with band energies, 4 runs (6 atoms, 392 k-points): from 6 s (bands at 84 k-points) to 12 s (bands at 320 k-points) on 4 vCPUs (AMD EPYC), summing to 38 s.", "r²SCAN single point with band energies (6 atoms, 392 k-points, bands at 462 k-points): 9 s on 16 vCPUs (Intel Xeon).", "BoltzTraP2, band interpolation and Boltzmann transport, 3 runs (6 atoms, 5 bands): from 3 s (84 irreducible k-points) to 7 s (462 irreducible k-points) on 4 vCPUs (AMD EPYC), summing to 14 s.", "Together these used 5.9 vCPU-minutes."]}}